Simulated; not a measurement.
{"property": "how strain changes a point defect's energies", "host": "α-Al2O3", "formula": "Al2O3", "defect": "Ge on a site of Al paired with a vacancy of Al", "symbol": "Ge_Al–v_Al", "method": "Plane-wave PAW DFT, in a supercell of 190 sites with one k-point away from Γ, Gaussian smearing of 0.01 eV and no symmetry, at 0 K and without vibrations, dispersion or spin–orbit coupling. Each charge starts from its own lowest site, structure and spin, which a search of many sites, rebonded shapes and random moves had found in r²SCAN and HSE06, without strain and with an older build. HSE06 relaxed the atoms to 0.005 eV/Å without strain, and to 0.01 at each strain of the series. DD-r²SCAN and r²SCAN each moved the atoms again, without strain. Each method has its own lattice and elastic constants, and its cutoff's middle is 510 eV in HSE06, 570 eV in DD-r²SCAN and 570 eV in r²SCAN. DD-r²SCAN is a dielectric-dependent global hybrid on r²SCAN, whose 32.2% of exact exchange is the inverse of r²SCAN's optical permittivity. G₀W₀ gives only the slope of the host's gap, on r²SCAN's orbitals and lattice and among 4×4×4 k-points. Each relaxed cell was searched for lower electronic states, with an open shell's net spin held. A strained one starts from the unstrained structure and magnetic order, so another form may come lower under strain. Dipoles come from the stress less the perfect supercell's, averaged over the defect's own symmetry. Charged formation energies have Kumagai and Oba's correction, with r²SCAN's static permittivity and its slope in the strain. Their dipoles take the band edge's own slope, in place of the program's estimated offset.", "known_error": "Against measurements, and as a share of their mean size, HSE06 missed the volumes of 12 dopants in Si, Ge, GaAs and diamond by 20% on average, the pressure shifts of 16 levels in Si, Ge, GaAs and InP by 19%, and the traceless dipoles of 6 defects in Si and diamond by 26%, with every clear sign right. Most of those levels' shifts are largely the band's own. No other host was checked, and so no oxide or nitride.", "definitions": "Strain and stress are positive in tension. The conventional cell's a lies along x and its b in the plane of x and y, and tensors are listed as xx, yy, zz, yz, xz and xy. The elastic dipole is minus the formation energy's slope in the strain, with the atoms' chemical potentials fixed. The relaxation volume is that energy's slope in the pressure, where 1 Å³ is 6.24 meV/GPa. It's the crystal's change of volume at a fixed number of sites. An atom's listed neighbours are only its nearest, and may leave out bonds that are over about a tenth longer. So these volumes and the series leave out the new site that a vacancy's atom may take elsewhere, which its formation volume and enthalpy would include. A charged defect's values depend on where its electrons go, and have the Fermi level tied to the valence band's top unless they name the conduction band. Where a strain splits either edge, dipoles and slopes take its mean, while the series takes the highest valence state and the lowest conduction one. Under biaxial strain the crystal is a film on the named plane with a free face, and under uniaxial stress a bar along the named direction with free sides, both by linear elasticity. Slopes are for the printed orientation under each equivalent plane or direction. The series takes at each sign the one that lowers the energy most, as if the defect could turn. Each charge is oriented and turned by itself, so the difference of two charges' printed slopes needn't be a level's. The values hold only for the printed form and its copies under the host's symmetry. Any form on an unlike site or along an unlike bond wasn't strained, though it can lie close in energy and have slopes of the other sign.", "notes": ["At the charge 0: Another spin lay close in the search, so the spin is uncertain.", "By the search it can also take the charge -4, +1 and +2, at which it wasn't strained.", "All the methods share a supercell and k-point that needn't have the host's symmetry. Where an unpaired electron has nearly equal orbitals to choose from, that can pick one or turn the dipole."], "host_crystal": {"space_group": "R-3c", "a_b_c_Å": {"HSE06": [4.753, 4.753, 12.98], "DD-r²SCAN": [4.719, 4.719, 12.89], "r²SCAN": [4.759, 4.759, 12.996]}, "volume_per_atom_Å3": {"HSE06": 8.46, "DD-r²SCAN": 8.29, "r²SCAN": 8.5}, "bulk_modulus_GPa": {"HSE06": 258, "DD-r²SCAN": 277, "r²SCAN": 255}, "elastic_constants_in_HSE06_GPa": {"C11": 500, "C12": 166, "C13": 121, "C14": 21, "C24": -21, "C33": 503, "C44": 150, "C56": 21, "C66": 167}, "band_gap_eV": {"HSE06": 8.17, "DD-r²SCAN": 10.51, "r²SCAN": 7.15}, "gap_under_pressure_meV_per_GPa": {"HSE06": 51.3, "DD-r²SCAN": 50.2, "r²SCAN": 49.6, "G₀W₀": 56.8}, "dipole_to_add_per_unit_charge_for_the_conduction_band_in_HSE06_eV": [17.6, 17.6, 5.3, 0.0, 0.0, 0.0]}, "states": [{"charge": 0, "net_spin_μB": 2, "structure_in_HSE06": {"point_group_within_0.04_Å": "1", "in_words": "One Ge has 6 O at 1.84 to 1.94 Å, and lies 0.19 Å from a site of Al, which in the perfect crystal has 6 neighbours at a mean 1.91 Å. A site of Al, which in the perfect crystal has 6 neighbours at a mean 1.91 Å, is empty, with 6 O at 1.96 to 2.11 Å from its middle. The largest moments, in μB, are 0.73 on O and 0.73 on O.", "nearest_atoms_Å": ["Ge 0.00 0.00 -1.23", "O 0.74 -1.34 -0.21", "O 0.78 1.33 -0.22", "O -1.54 0.03 -0.19", "O -0.73 -1.47 -2.26", "O -0.91 1.37 -2.26", "O 1.64 0.10 -2.26", "O 1.74 -0.14 2.12", "O -1.02 -1.55 2.09", "O -0.83 1.67 2.09"]}, "Bader_charges_and_volumes_in_HSE06": "Ge +2.62 e and 5.8 Å³; the perfect host's Al +2.59 e and 3.1 Å³; the perfect host's O -1.72 e and 12.0 Å³", "elastic_dipole_eV": {"HSE06": [6.4, 4.4, 9.9, -0.4, 0.1, -0.6], "DD-r²SCAN": [6.5, 4.2, 9.5, -0.7, 0.1, -0.3], "r²SCAN": [3.4, 3.4, 8.8, 0.0, 0.0, 0.0]}, "relaxation_volume_Å3": {"HSE06": 4.3, "DD-r²SCAN": 3.9, "r²SCAN": 3.3}, "slopes_of_the_formation_energy": {"meV_per_%_of_biaxial_strain": {"(0 0 1)": {"HSE06": -60, "DD-r²SCAN": -62, "r²SCAN": -27}}, "meV_per_%_of_strain_under_uniaxial_stress": {"[1 0 0]": {"HSE06": -35, "DD-r²SCAN": -38, "r²SCAN": -10}, "[0 1 0]": {"HSE06": -21, "DD-r²SCAN": -17, "r²SCAN": -10}, "[1 1 0]": {"HSE06": -7, "DD-r²SCAN": -10, "r²SCAN": -10}}}}, {"charge": -1, "net_spin_μB": 1, "structure_in_HSE06": {"point_group_within_0.04_Å": "1", "in_words": "One Ge has 6 O at 1.84 to 1.95 Å, and lies 0.20 Å from a site of Al, which in the perfect crystal has 6 neighbours at a mean 1.91 Å. One Al lies between the sites, with 6 O at 1.91 to 1.93 Å. A site of Al, which in the perfect crystal has 6 neighbours at a mean 1.91 Å, is empty, with 3 O at 1.89 to 1.91 Å and 3 O at 2.09 to 2.17 Å from its middle. A site of Al, which in the perfect crystal has 6 neighbours at a mean 1.91 Å, is empty, with 3 O at 1.91 Å and 3 O at 2.10 Å from its middle. The largest moments, in μB, are 0.74 on O.", "nearest_atoms_Å": ["Ge 0.00 0.00 -3.28", "Al 0.00 0.00 1.09", "O 0.79 1.32 -2.27", "O 0.75 -1.34 -2.26", "O -1.54 0.02 -2.26", "O 0.90 1.37 2.08", "O 0.72 -1.48 2.06", "O -0.93 -1.36 0.13", "O 1.64 -0.11 0.13", "O -1.66 0.13 2.07", "O -0.72 1.49 0.12", "O 1.64 0.10 -4.31", "O -0.73 -1.47 -4.30", "O -0.91 1.37 -4.31", "O -0.77 -1.30 4.46", "O 1.50 0.02 4.47", "O -0.83 1.36 4.49"]}, "Bader_charges_and_volumes_in_HSE06": "Ge +2.62 e and 5.8 Å³; Al +2.59 e and 3.2 Å³", "elastic_dipole_eV": {"HSE06": [8.5, 6.9, 5.8, -1.2, 1.9, 0.8], "DD-r²SCAN": [8.4, 6.8, 5.5, -1.0, 2.2, 0.7], "r²SCAN": [6.4, 6.3, 4.9, -0.8, 0.4, 1.0]}, "relaxation_volume_Å3": {"HSE06": 4.3, "DD-r²SCAN": 4.0, "r²SCAN": 3.7}, "relaxation_volume_with_the_Fermi_level_at_the_conduction_band_Å3": {"HSE06": -3.9, "DD-r²SCAN": -4.1, "r²SCAN": -4.3}, "slopes_of_the_formation_energy": {"meV_per_%_of_biaxial_strain": {"(0 0 1)": {"HSE06": -126, "DD-r²SCAN": -125, "r²SCAN": -103}}, "meV_per_%_of_strain_under_uniaxial_stress": {"[1 0 0]": {"HSE06": -56, "DD-r²SCAN": -56, "r²SCAN": -38}, "[0 1 0]": {"HSE06": -32, "DD-r²SCAN": -34, "r²SCAN": -25}, "[1 1 0]": {"HSE06": -44, "DD-r²SCAN": -43, "r²SCAN": -46}}}}, {"charge": -2, "net_spin_μB": 0, "structure_in_HSE06": {"point_group_within_0.1_Å": "3", "in_words": "One Ge has 6 O at 1.84 to 1.94 Å, and lies 0.19 Å from a site of Al, which in the perfect crystal has 6 neighbours at a mean 1.91 Å. One Al lies between the sites, with 6 O at 1.91 to 1.92 Å. A site of Al, which in the perfect crystal has 6 neighbours at a mean 1.91 Å, is empty, with 3 O at 1.91 Å and 3 O at 2.11 Å from its middle. A site of Al, which in the perfect crystal has 6 neighbours at a mean 1.91 Å, is empty, with 3 O at 1.91 Å and 3 O at 2.10 Å from its middle.", "nearest_atoms_Å": ["Ge 0.00 0.00 -3.28", "Al 0.00 0.00 1.10", "O -1.54 0.02 -2.26", "O 0.79 1.32 -2.26", "O 0.75 -1.34 -2.26", "O -0.93 -1.37 0.12", "O 0.93 1.37 2.06", "O 1.65 -0.12 0.12", "O -1.65 0.12 2.06", "O -0.72 1.49 0.12", "O 0.72 -1.49 2.06", "O 1.64 0.10 -4.30", "O -0.73 -1.47 -4.30", "O -0.91 1.37 -4.30", "O -0.78 -1.33 4.45", "O 1.54 -0.01 4.45", "O -0.76 1.34 4.45"]}, "Bader_charges_and_volumes_in_HSE06": "Ge +2.61 e and 5.8 Å³; Al +2.58 e and 3.2 Å³", "elastic_dipole_eV": {"HSE06": [11.6, 11.6, 2.0, 0.0, 0.0, 0.0], "DD-r²SCAN": [11.5, 11.5, 1.5, 0.0, 0.0, 0.0], "r²SCAN": [11.3, 11.3, 1.1, 0.0, 0.0, 0.0]}, "relaxation_volume_Å3": {"HSE06": 5.1, "DD-r²SCAN": 4.6, "r²SCAN": 4.8}, "relaxation_volume_with_the_Fermi_level_at_the_conduction_band_Å3": {"HSE06": -11.3, "DD-r²SCAN": -11.5, "r²SCAN": -11.1}, "slopes_of_the_formation_energy": {"meV_per_%_of_biaxial_strain": {"(0 0 1)": {"HSE06": -223, "DD-r²SCAN": -223, "r²SCAN": -220}}, "meV_per_%_of_strain_under_uniaxial_stress": {"[1 0 0], [0 1 0], [1 1 0]": {"HSE06": -78, "DD-r²SCAN": -79, "r²SCAN": -78}}}}], "levels": [{"transition": "(0/-1)", "above_the_valence_band_eV": {"HSE06": 1.35, "DD-r²SCAN": 2.44, "r²SCAN": 0.72}, "growth_of_its_distance_from_the_valence_band_meV_per_GPa": {"HSE06": 0, "DD-r²SCAN": 0, "r²SCAN": 2}, "growth_of_its_distance_from_the_conduction_band_meV_per_GPa": {"HSE06": 51, "DD-r²SCAN": 50, "r²SCAN": 48}}, {"transition": "(-1/-2)", "above_the_valence_band_eV": {"HSE06": 1.57, "DD-r²SCAN": 2.66, "r²SCAN": 0.94}, "growth_of_its_distance_from_the_valence_band_meV_per_GPa": {"HSE06": 5, "DD-r²SCAN": 4, "r²SCAN": 7}, "growth_of_its_distance_from_the_conduction_band_meV_per_GPa": {"HSE06": 47, "DD-r²SCAN": 46, "r²SCAN": 42}}], "agreement_of_the_methods": "Each of the defect's volumes and slopes has 3 methods. Of the 18 that aren't close to zero, they agree on every sign, and their range is a median 17% of the largest size. They agree on the order of the charges' volumes.", "series_in_HSE06": {"hydrostatic_pressure": {"volume_change_%": [-1.5, 0.0, 1.5], "pressure_GPa": [3.99, 0.0, -3.74], "band_gap_eV": [8.369, 8.17, 7.973], "charge_0": {"change_in_formation_energy_meV": [99, 0, -110], "mean_distance_from_Ge_to_its_6_nearest_O_Å": [1.884, 1.892, 1.901], "mean_distance_from_an_empty_site_of_Al_to_its_neighbours_Å": [2.039, 2.06, 2.081]}, "charge_-1": {"change_in_formation_energy_meV": [97, 0, -110], "mean_distance_from_Ge_to_its_6_nearest_O_Å": [1.882, 1.89, 1.898], "mean_distance_from_an_empty_site_of_Al_to_its_neighbours_less_any_that_has_left_its_site_Å": [1.99, 2.006, 2.021]}, "charge_-2": {"change_in_formation_energy_meV": [114, 0, -125], "mean_distance_from_Ge_to_its_6_nearest_O_Å": [1.881, 1.89, 1.898], "mean_distance_from_an_empty_site_of_Al_to_its_neighbours_less_any_that_has_left_its_site_Å": [1.99, 2.006, 2.021]}, "(0/-1)_above_the_valence_band_eV": [1.349, 1.351, 1.351], "(-1/-2)_above_the_valence_band_eV": [1.588, 1.571, 1.557]}, "biaxial_strain_on_(0 0 1)": {"strain_%": [-2.0, -1.0, 0.0, 1.0, 2.0], "stress_GPa": [-13.01, -6.29, 0.0, 5.88, 11.37], "volume_change_per_unit_strain": 1.52, "band_gap_eV": [8.594, 8.408, 8.17, 7.843, 7.519], "rise_of_the_valence_top_beyond_its_mean_slope_meV": [222, 88, 0, -2, -6], "charge_0": {"change_in_formation_energy_meV": [40, 41, 0, -77, -187], "mean_distance_from_Ge_to_its_6_nearest_O_Å": [1.871, 1.881, 1.892, 1.903, 1.915], "mean_distance_from_an_empty_site_of_Al_to_its_neighbours_Å": [2.017, 2.039, 2.06, 2.081, 2.1]}, "charge_-1": {"change_in_formation_energy_meV": [-34, 22, 0, -137, -296], "mean_distance_from_Ge_to_its_6_nearest_O_Å": [1.869, 1.88, 1.89, 1.901, 1.912], "mean_distance_from_an_empty_site_of_Al_to_its_neighbours_less_any_that_has_left_its_site_Å": [1.981, 1.993, 2.006, 2.019, 2.032]}, "charge_-2": {"change_in_formation_energy_meV": [-56, 32, 0, -226, -468], "mean_distance_from_Ge_to_its_6_nearest_O_Å": [1.868, 1.879, 1.89, 1.9, 1.911], "mean_distance_from_an_empty_site_of_Al_to_its_neighbours_less_any_that_has_left_its_site_Å": [1.981, 1.994, 2.006, 2.018, 2.031]}, "(0/-1)_above_the_valence_band_eV": [1.277, 1.332, 1.351, 1.292, 1.242], "(-1/-2)_above_the_valence_band_eV": [1.55, 1.581, 1.571, 1.482, 1.4]}, "uniaxial_stress_along_[1 0 0]_unless_another_is_named": {"strain_%": [-1.0, 0.0, 1.0], "stress_GPa": [-4.3, 0.0, 4.23], "volume_change_per_unit_strain": 0.53, "band_gap_eV": [8.242, 8.17, 8.053], "rise_of_the_valence_top_beyond_its_mean_slope_meV": [40, 0, 0], "charge_0": {"direction": ["[1 1 0]", null, "[1 0 0]"], "change_in_formation_energy_meV": [1, 0, -43], "mean_distance_from_Ge_to_its_6_nearest_O_Å": [1.888, 1.892, 1.896], "mean_distance_from_an_empty_site_of_Al_to_its_neighbours_Å": [2.054, 2.06, 2.068]}, "charge_-1": {"direction": ["[0 1 0]", null, "[1 0 0]"], "change_in_formation_energy_meV": [-13, 0, -60], "mean_distance_from_Ge_to_its_6_nearest_O_Å": [1.887, 1.89, 1.894], "mean_distance_from_an_empty_site_of_Al_to_its_neighbours_less_any_that_has_left_its_site_Å": [2.002, 2.006, 2.011]}, "charge_-2": {"change_in_formation_energy_meV": [-6, 0, -80], "mean_distance_from_Ge_to_its_6_nearest_O_Å": [1.886, 1.89, 1.893], "mean_distance_from_an_empty_site_of_Al_to_its_neighbours_less_any_that_has_left_its_site_Å": [2.002, 2.006, 2.01]}, "(0/-1)_above_the_valence_band_eV": [1.337, 1.351, 1.334], "(-1/-2)_above_the_valence_band_eV": [1.578, 1.571, 1.552]}}, "run_times": ["HSE06 relaxation and search for lower states of the perfect supercell, in the DFT code (190 atoms): 35 s on one H200.", "HSE06 relaxation and search for lower states, in the DFT code, 3 runs (189 atoms): 28 to 32 s each on one H100.", "HSE06 relaxations and searches for lower states under strain of the perfect supercell, in the DFT code (190 atoms): 43 s on one H100.", "HSE06 relaxations and searches for lower states under strain of the perfect supercell, in the DFT code, 4 runs (190 atoms): 38 to 74 s each on one H200.", "HSE06 relaxations and searches for lower states under strain, in the DFT code, 3 runs (189 atoms): 157 to 184 s each on one H100.", "DD-r²SCAN relaxation and search for lower states of the perfect supercell, in the DFT code (190 atoms): 36 s on one H200.", "DD-r²SCAN relaxation and search for lower states, in the DFT code, 3 runs (189 atoms): 34 to 48 s each on one H100.", "r²SCAN relaxation and search for lower states of the perfect supercell, in the DFT code (190 atoms): 118 s on 8 vCPUs (AMD EPYC).", "r²SCAN relaxation and search for lower states, in the DFT code, 3 runs (189 atoms): 190 to 615 s each on 8 vCPUs (AMD EPYC 9755)."]}